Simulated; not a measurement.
{"material": "Pnma CaZrO₃(010) on P-3m1 SrMg₂Sb₂(0001)", "family": "junctions of semiconductors and insulators", "design": {"substrate": "SrMg2Sb2", "film": "CaZrO3", "fit": 1}, "method": "One abrupt interface between two stoichiometric slabs in vacuum, at 0 K, with the film strained to the substrate. Indices are on the axes of each space group's standard setting. Each crystal was relaxed beforehand in r²SCAN+rVV10 in VASP. The learned potential PET-MAD ranked its faces and endings, and with D3 chose the arrangement, and but for magnetic metals and some other magnets set the film's thinning and inner displacements and each slab's far face, which DFT holds as they are. r²SCAN+rVV10 in our DFT code (PAW, 480 eV, dipole correction) relaxed up to 6 Å on each side of the interface, and the same atoms of each slab alone, for up to three pairs of endings. The values are those of the pair with the highest work of separation less the cost of its two cuts, which is the potential's less what the bare slabs gain in DFT. Band edges are those of the unstrained bulk crystals in HSE06, plus any spin–orbit shift from r²SCAN in VASP, lined up by the atoms' potentials in each slab's middle, and followed to the interface along any field there.", "check_against_measurements": {"summary": "The valence offsets were compared with published measurements on 103 pairs, whatever face was measured, and the conduction offsets on 40, many of them derived from measured gaps. They were 0.91 and 0.93 eV off (root mean square). Half of the valence offsets were within 0.38 eV, but 19 missed by over 1 eV, and the worst by 3.9 eV. Sorted afterwards, those with a face that is said to be made neutral by a partly filled plane, or with a warning of a field, did no better than predicting no change, and those with a gap of over 6 eV were about 1.2 eV off. The work and the dipole are unchecked. About a fifth of the library was added after this comparison: most of its magnets, ordered alloys and semimetals, every crystal of over 24 atoms, and those with Pr, Nd or a noble gas.", "properties": {"valence offset": {"bar": "missed, with a mean error in a change of 0.92 eV, against a bar of 0.35 and 1.76 for predicting no change", "least_change_taken_as_resolved": "0.95 eV"}, "conduction offset": {"bar": "missed, with a mean error in a change of 0.70 eV, against a bar of 0.35 and 1.42 for predicting no change", "least_change_taken_as_resolved": "0.95 eV"}}}, "warnings": ["Nothing tests how far the two crystals would react in time, or whether this interface could be grown. Other faces, endings or oxygen contents can give very different values."], "caution": "Some of these results are doubtful; see the notes after them.", "substrate": {"formula": "SrMg2Sb2", "space_group": "P-3m1", "lattice_lengths_A": [4.714, 4.714, 7.824], "face": "(0001)", "cells_in_the_ending": 1, "outer_planes_before_relaxing": "Mg, Sb at 0.9 Å, Sr at 2.9 Å", "on_the_relaxed_bare_face": "each element's outermost atom lies at a depth of 0.0 Å for Mg, 0.6 Å for Sb and 2.7 Å for Sr", "hse06_gap_eV": 1.29, "r2scan_rvv10_gap_without_spin_orbit_coupling_eV": 1.3, "spin_orbit_coupling_included": true, "bare_ionisation_energy_eV": 4.08, "bare_electron_affinity_eV": 2.78}, "film": {"formula": "CaZrO3", "space_group": "Pnma", "lattice_lengths_A": [5.766, 7.999, 5.572], "face": "(010)", "cells_in_the_ending": 1, "outer_planes_before_relaxing": "O₂, Zr₂ at 0.5 Å, O₂ at 0.9 Å, Ca₂O₂ at 2.5 Å", "on_the_relaxed_bare_face": "each element's outermost atom lies at a depth of 0.0 Å for O, 0.6 Å for Zr and 2.4 Å for Ca", "note": "The lattice lengths are the unstrained crystal's, and the bare levels the strained film's.", "hse06_gap_eV": 5.63, "r2scan_rvv10_gap_without_spin_orbit_coupling_eV": 4.57, "spin_orbit_coupling_included": true, "bare_ionisation_energy_eV": 7.08, "bare_electron_affinity_eV": 1.45}, "fit": "3 cells of CaZrO₃(010) on 5 of SrMg₂Sb₂(0001), with [101] along [1-100], in 96.2 Å² and 225 atoms; the film is strained by +2.5% and −2.6% in the plane and +0.1% along its normal", "values": {"valence_offset_eV": -4.03, "conduction_offset_eV": 0.31, "work_of_separation_J_per_m2": 1.34, "shortest_distance_across_A": 2.01, "interface_dipole_eV": -1.02, "alignment": "straddling (type I), with the lower conduction edge in SrMg₂Sb₂ and the higher valence edge in SrMg₂Sb₂"}, "standard_errors": {"work_of_separation_J_per_m2": 0.02, "valence_offset_eV": 0.06, "conduction_offset_eV": 0.06, "interface_dipole_eV": 0.57, "shortest_distance_across_A": 0.02}, "definitions": {"valence_offset_eV": "The film's valence edge less the substrate's.", "conduction_offset_eV": "The film's conduction edge less the substrate's.", "work_of_separation_J_per_m2": "The energy to part the interface into two relaxed slabs, with the film still strained.", "shortest_distance_across_A": "The shortest distance between an atom of the substrate and one of the film.", "interface_dipole_eV": "How far joining raises the film's levels against the substrate's, from where a common vacuum level puts them.", "standard_errors": "Rough allowances for tied endings, a field in a slab, charge in r²SCAN's bands or a semimetal's gap on the k-mesh. They aren't statistical, and leave out the method's own error."}, "search": ["the learned potential PET-MAD, with D3's dispersion, relaxed 32 placings of 2 pairs of endings, and has a work of separation of 1.44 J/m² for this one", "SrMg₂Sb₂ ends, before relaxing and in one cell of its face, in Mg, Sb at 0.9 Å, Sr at 2.9 Å", "CaZrO₃ ends, before relaxing and in one cell of its face, in O₂, Zr₂ at 0.5 Å, O₂ at 0.9 Å, Ca₂O₂ at 2.5 Å"], "other_endings": ["in the same DFT with CaZrO₃ ending in Ca₂O₂, O₂ at 1.5 Å, Zr₂ at 2.0 Å, O₂ at 2.5 Å, which ranks 0.04 J/m² behind: valence offset −3.92 eV, conduction offset +0.42 eV, dipole −2.17 eV and work of separation 1.31 J/m², with a bare ionisation energy of 5.82 eV for CaZrO₃ and O–Mg nearest across (its joined cell's furthest atom, of Mg, moved 0.83 Å)", "another pair of endings ties with the first, in this ranking or in the potential's alone, so its values could have come first"], "bonding": "shortest distance across 2.01 Å (O–Mg, the film's atom first); contacts within 1.17 times their covalent radii and 0.7 Å of both atoms' shortest: O–Mg 8.3 per nm² at 2.01–2.19 Å, Zr–Sb 6.2 per nm² at 3.04–3.54 Å", "structure": {"cell_A": [[0.0, 8.164, 0.0], [-11.784, -4.082, 0.0], [0.0, 0.0, 56.0]], "symbols": "Mg Sb Sr Sb Mg Mg Sb Sr Sb Mg Mg Sb Sr Sb Mg Mg Sb Sr Sb Mg Mg Sb Sr Sb Mg Mg Sb Sr Sb Mg Mg Sb Sr Sb Mg Mg Sb Sr Sb Mg Mg Sb Sr Sb Mg Mg Sb Sr Sb Mg Mg Sb Sr Sb Mg Mg Sb Sr Sb Mg Mg Sb Sr Sb Mg Mg Sb Sr Sb Mg Mg Sb Sr Sb Mg Ca Ca O O O O Zr Zr O O Ca Ca O O O O Zr Zr O O Ca Ca O O O O Zr Zr O O Ca Ca O O O O Zr Zr O O Ca Ca O O O O Zr Zr O O Ca Ca O O O O Zr Zr O O Ca Ca O O O O Zr Zr O O Ca Ca O O O O Zr Zr O O Ca Ca O O O O Zr Zr O O Ca Ca O O O O Zr Zr O O Ca Ca O O O O Zr Zr O O Ca Ca O O O O Zr Zr O O Ca Ca O O O O Zr Zr O O Ca Ca O O O O Zr Zr O O Ca Ca O O O O Zr Zr O O", "substrate_atoms": 75, "positions_from_the_learned_potential_A": [[-7.07, 1.36, 7.4], [-9.43, 2.72, 7.96], [-9.42, 0.0, 10.06], [-7.07, 1.36, 12.05], [-9.43, 2.72, 12.95], [-7.07, 1.36, 14.95], [-9.43, 2.72, 15.85], [-9.43, 0.0, 17.86], [-7.07, 1.36, 19.88], [-9.43, 2.72, 20.77], [-7.07, 1.36, 22.78], [-9.43, 2.72, 23.67], [-9.42, 0.14, 25.83], [-6.7, 1.56, 27.58], [-8.04, 3.38, 29.29], [-2.36, 1.36, 7.4], [-4.72, 2.72, 7.96], [-4.71, 0.0, 10.06], [-2.36, 1.36, 12.05], [-4.71, 2.72, 12.95], [-2.36, 1.36, 14.95], [-4.71, 2.72, 15.85], [-4.71, 0.0, 17.86], [-2.36, 1.36, 19.88], [-4.71, 2.72, 20.77], [-2.36, 1.36, 22.78], [-4.71, 2.72, 23.67], [-4.7, -0.0, 25.59], [-2.34, 1.24, 27.64], [-3.88, 3.16, 29.09], [-4.72, 5.45, 7.4], [-7.07, -1.36, 7.96], [-7.07, 4.08, 10.06], [-4.71, 5.44, 12.05], [-7.07, -1.36, 12.95], [-4.71, 5.44, 14.95], [-7.07, -1.36, 15.85], [-7.07, 4.08, 17.86], [-4.71, 5.44, 19.88], [-7.07, -1.36, 20.77], [-4.71, 5.44, 22.78], [-7.07, -1.36, 23.67], [-7.14, 4.06, 25.53], [-4.99, 5.3, 27.48], [-7.1, -1.05, 28.42], [-9.43, -2.72, 7.4], [-0.0, 2.72, 7.96], [-11.78, -4.08, 10.06], [-9.43, -2.72, 12.05], [-0.0, 2.72, 12.95], [-9.43, -2.72, 14.95], [-0.0, 2.72, 15.85], [0.0, 0.0, 17.86], [-9.43, -2.72, 19.88], [-0.0, 2.72, 20.77], [-9.43, -2.72, 22.78], [-0.0, 2.72, 23.67], [-11.73, 4.0, 25.78], [-9.3, -2.64, 27.6], [-11.75, -1.43, 28.45], [-0.0, 5.45, 7.4], [-2.36, 6.81, 7.96], [-2.35, 4.08, 10.06], [-0.0, 5.44, 12.05], [-2.36, 6.8, 12.95], [-0.0, 5.44, 14.95], [-2.36, 6.8, 15.85], [-2.36, 4.08, 17.86], [-0.0, 5.44, 19.88], [-2.36, 6.8, 20.77], [-0.0, 5.44, 22.78], [-2.36, 6.8, 23.67], [-2.36, 4.07, 25.72], [-0.13, 5.43, 28.05], [-2.99, 6.82, 28.54], [-7.58, 2.91, 48.41], [-3.42, 3.19, 48.42], [-6.28, 1.05, 48.6], [-5.56, 5.88, 48.6], [-5.25, 3.26, 47.04], [-3.77, 0.67, 47.05], [-5.73, 5.26, 46.66], [-5.7, 1.22, 46.65], [-6.22, -0.81, 46.26], [-7.7, 1.75, 46.24], [-3.98, -0.68, 44.62], [-7.85, -0.64, 44.6], [-5.12, 1.46, 44.61], [-5.98, 4.7, 44.61], [-7.67, 1.63, 43.11], [-6.11, -0.83, 43.05], [-5.71, 1.21, 42.63], [-5.71, 5.29, 42.63], [-3.75, 0.78, 42.15], [-5.31, 3.25, 42.2], [-7.45, 3.11, 40.63], [-3.59, 3.03, 40.62], [-6.32, 0.96, 40.63], [-5.43, 5.88, 40.63], [-5.31, 3.25, 39.05], [-3.75, 0.78, 39.1], [-5.71, 5.29, 38.63], [-5.71, 1.21, 38.63], [-6.11, -0.83, 38.2], [-7.68, 1.64, 38.15], [-3.98, -0.69, 36.62], [-7.83, -0.61, 36.62], [-5.11, 1.47, 36.62], [-5.99, 4.71, 36.62], [-7.67, 1.65, 35.1], [-6.12, -0.83, 35.0], [-5.71, 1.23, 34.63], [-5.71, 5.29, 34.63], [-3.76, 0.78, 34.13], [-5.34, 3.26, 34.14], [-7.53, 3.12, 32.59], [-3.62, 3.02, 32.56], [-6.26, 0.98, 32.6], [-5.41, 5.84, 32.56], [-5.21, 3.31, 30.69], [-3.83, 0.95, 31.08], [-5.54, 5.37, 30.59], [-5.83, 1.11, 30.58], [-6.32, -0.84, 30.3], [-7.75, 1.88, 30.6], [-3.66, -1.17, 48.41], [-11.27, 3.19, 48.42], [-2.35, 5.13, 48.6], [-1.63, 1.8, 48.6], [-1.32, 7.35, 47.04], [-11.62, 0.67, 47.05], [-1.8, 1.18, 46.66], [-1.77, 5.3, 46.65], [-2.29, 3.27, 46.26], [-3.77, 5.84, 46.24], [-0.06, 3.4, 44.62], [-3.92, 3.45, 44.6], [-1.19, 5.54, 44.61], [-2.05, 0.62, 44.61], [-3.75, 5.72, 43.11], [-2.18, 3.25, 43.05], [-1.78, 5.29, 42.63], [-1.79, 1.21, 42.63], [-11.61, 0.78, 42.15], [-1.38, 7.33, 42.2], [-3.52, -0.97, 40.63], [-11.45, 3.03, 40.62], [-2.39, 5.04, 40.63], [-1.51, 1.8, 40.63], [-1.39, 7.33, 39.05], [-11.61, 0.78, 39.1], [-1.78, 1.21, 38.63], [-1.79, 5.29, 38.63], [-2.19, 3.25, 38.2], [-3.75, 5.72, 38.15], [-0.06, 3.39, 36.62], [-3.91, 3.47, 36.62], [-1.18, 5.55, 36.62], [-2.06, 0.62, 36.62], [-3.77, 5.71, 35.12], [-2.21, 3.24, 35.06], [-1.79, 5.3, 34.65], [-1.81, 1.22, 34.65], [-11.62, 0.7, 34.28], [-1.37, 7.34, 34.23], [-3.48, -0.94, 32.56], [-11.43, 3.13, 32.67], [-2.4, 5.05, 32.67], [-1.54, 1.79, 32.63], [-1.43, 7.43, 31.15], [-11.6, 0.98, 31.49], [-1.77, 1.18, 30.67], [-1.67, 5.2, 30.75], [-2.38, 3.34, 30.43], [-3.56, 6.05, 30.34], [-11.51, -1.17, 48.41], [-7.34, -0.89, 48.42], [-10.2, -3.04, 48.6], [-9.49, 1.8, 48.6], [-9.17, -0.82, 47.04], [-7.7, 4.76, 47.05], [-9.66, 1.18, 46.66], [-9.63, -2.86, 46.65], [-10.15, 3.27, 46.26], [-11.62, -2.33, 46.24], [-7.91, 3.4, 44.62], [-11.78, 3.45, 44.6], [-9.05, -2.62, 44.61], [-9.91, 0.62, 44.61], [-11.6, -2.45, 43.11], [-10.04, 3.25, 43.05], [-9.64, -2.87, 42.63], [-9.64, 1.21, 42.63], [-7.68, 4.86, 42.15], [-9.24, -0.83, 42.2], [-11.37, -0.97, 40.63], [-7.52, -1.05, 40.62], [-10.24, -3.13, 40.63], [-9.36, 1.8, 40.63], [-9.24, -0.83, 39.05], [-7.68, 4.86, 39.1], [-9.64, 1.21, 38.63], [-9.64, -2.87, 38.63], [-10.04, 3.25, 38.2], [-11.6, -2.44, 38.15], [-7.91, 3.39, 36.62], [-11.76, 3.47, 36.62], [-9.04, -2.62, 36.62], [-9.92, 0.62, 36.62], [-11.6, -2.42, 35.04], [-10.03, 3.28, 35.04], [-9.62, -2.84, 34.65], [-9.66, 1.21, 34.66], [-7.67, 4.92, 34.06], [-9.21, -0.81, 34.23], [-11.38, -0.98, 32.71], [-7.52, -1.02, 32.62], [-10.17, -3.06, 32.6], [-9.42, 1.8, 32.68], [-9.31, -0.74, 31.1], [-7.6, 4.86, 30.78], [-9.72, 1.24, 30.72], [-9.71, -2.8, 30.61], [-9.91, 3.34, 30.37], [-11.65, -2.17, 30.32]], "relaxed_positions_A": [[-7.07, 1.36, 7.4], [-9.43, 2.72, 7.96], [-9.42, 0.0, 10.06], [-7.07, 1.36, 12.05], [-9.43, 2.72, 12.95], [-7.07, 1.36, 14.95], [-9.43, 2.72, 15.85], [-9.43, 0.0, 17.86], [-7.07, 1.36, 19.88], [-9.43, 2.72, 20.77], [-7.07, 1.36, 22.78], [-9.43, 2.72, 23.67], [-9.42, 0.13, 25.8], [-6.76, 1.52, 27.61], [-8.01, 3.39, 29.32], [-2.36, 1.36, 7.4], [-4.72, 2.72, 7.96], [-4.71, 0.0, 10.06], [-2.36, 1.36, 12.05], [-4.71, 2.72, 12.95], [-2.36, 1.36, 14.95], [-4.71, 2.72, 15.85], [-4.71, 0.0, 17.86], [-2.36, 1.36, 19.88], [-4.71, 2.72, 20.77], [-2.36, 1.36, 22.78], [-4.71, 2.72, 23.67], [-4.71, -0.0, 25.6], [-2.35, 1.25, 27.69], [-3.84, 3.2, 29.12], [-4.72, 5.45, 7.4], [-7.07, -1.36, 7.96], [-7.07, 4.08, 10.06], [-4.71, 5.44, 12.05], [-7.07, -1.36, 12.95], [-4.71, 5.44, 14.95], [-7.07, -1.36, 15.85], [-7.07, 4.08, 17.86], [-4.71, 5.44, 19.88], [-7.07, -1.36, 20.77], [-4.71, 5.44, 22.78], [-7.07, -1.36, 23.67], [-7.14, 4.05, 25.55], [-5.0, 5.32, 27.53], [-7.12, -1.07, 28.49], [-9.43, -2.72, 7.4], [-0.0, 2.72, 7.96], [-11.78, -4.08, 10.06], [-9.43, -2.72, 12.05], [0.0, 2.72, 12.95], [-9.43, -2.72, 14.95], [0.0, 2.72, 15.85], [0.0, 0.0, 17.86], [-9.43, -2.72, 19.88], [0.0, 2.72, 20.77], [-9.43, -2.72, 22.78], [0.0, 2.72, 23.67], [-11.74, 4.01, 25.77], [-9.33, -2.63, 27.63], [-11.76, -1.42, 28.48], [-0.0, 5.45, 7.4], [-2.36, 6.81, 7.96], [-2.35, 4.08, 10.06], [0.0, 5.44, 12.05], [-2.36, 6.8, 12.95], [0.0, 5.44, 14.95], [-2.36, 6.8, 15.85], [-2.36, 4.08, 17.86], [0.0, 5.44, 19.88], [-2.36, 6.8, 20.77], [0.0, 5.44, 22.78], [-2.36, 6.8, 23.67], [-2.38, 4.07, 25.7], [-0.19, 5.44, 28.06], [-2.94, 6.8, 28.56], [-7.56, 2.93, 48.46], [-3.39, 3.21, 48.47], [-6.25, 1.06, 48.65], [-5.54, 5.89, 48.65], [-5.22, 3.28, 47.09], [-3.75, 0.69, 47.1], [-5.71, 5.28, 46.71], [-5.68, 1.24, 46.7], [-6.2, -0.8, 46.31], [-7.67, 1.77, 46.29], [-3.96, -0.67, 44.67], [-7.83, -0.62, 44.65], [-5.1, 1.47, 44.66], [-5.96, 4.72, 44.66], [-7.65, 1.65, 43.16], [-6.09, -0.82, 43.1], [-5.69, 1.23, 42.68], [-5.69, 5.31, 42.68], [-3.73, 0.8, 42.2], [-5.29, 3.27, 42.25], [-7.42, 3.13, 40.68], [-3.57, 3.05, 40.67], [-6.29, 0.97, 40.68], [-5.41, 5.89, 40.68], [-5.29, 3.27, 39.1], [-3.73, 0.8, 39.15], [-5.69, 5.31, 38.68], [-5.69, 1.23, 38.67], [-6.09, -0.82, 38.25], [-7.65, 1.65, 38.19], [-3.96, -0.68, 36.67], [-7.81, -0.59, 36.67], [-5.09, 1.48, 36.67], [-5.97, 4.72, 36.67], [-7.64, 1.64, 35.17], [-6.09, -0.82, 35.06], [-5.69, 1.24, 34.66], [-5.68, 5.3, 34.67], [-3.73, 0.78, 34.19], [-5.31, 3.27, 34.19], [-7.5, 3.14, 32.61], [-3.59, 3.03, 32.59], [-6.24, 0.98, 32.64], [-5.38, 5.84, 32.61], [-5.19, 3.32, 30.71], [-3.8, 0.97, 31.14], [-5.51, 5.39, 30.63], [-5.8, 1.13, 30.63], [-6.3, -0.83, 30.35], [-7.71, 1.91, 30.65], [-3.63, -1.16, 48.46], [-11.25, 3.21, 48.47], [-2.33, 5.14, 48.65], [-1.61, 1.81, 48.65], [-1.3, 7.36, 47.09], [-11.6, 0.69, 47.1], [-1.78, 1.2, 46.71], [-1.75, 5.32, 46.7], [-2.27, 3.28, 46.31], [-3.75, 5.85, 46.29], [-0.03, 3.42, 44.67], [-3.9, 3.46, 44.65], [-1.17, 5.55, 44.66], [-2.03, 0.64, 44.66], [-3.72, 5.73, 43.16], [-2.16, 3.27, 43.1], [-1.76, 5.31, 42.68], [-1.76, 1.22, 42.68], [-11.58, 0.8, 42.2], [-1.36, 7.35, 42.25], [-3.49, -0.96, 40.68], [-11.42, 3.05, 40.67], [-2.37, 5.05, 40.68], [-1.48, 1.81, 40.68], [-1.36, 7.35, 39.1], [-11.58, 0.8, 39.15], [-1.76, 1.22, 38.68], [-1.76, 5.31, 38.67], [-2.16, 3.27, 38.25], [-3.73, 5.73, 38.19], [-0.03, 3.41, 36.67], [-3.88, 3.49, 36.67], [-1.16, 5.56, 36.67], [-2.04, 0.64, 36.67], [-3.74, 5.7, 35.19], [-2.17, 3.25, 35.13], [-1.76, 5.31, 34.69], [-1.78, 1.24, 34.69], [-11.59, 0.71, 34.33], [-1.35, 7.34, 34.28], [-3.44, -0.92, 32.59], [-11.41, 3.13, 32.7], [-2.37, 5.05, 32.72], [-1.5, 1.81, 32.68], [-1.42, 7.44, 31.21], [-11.57, 1.01, 31.53], [-1.74, 1.19, 30.73], [-1.65, 5.22, 30.8], [-2.35, 3.35, 30.48], [-3.54, 6.05, 30.37], [-11.49, -1.16, 48.46], [-7.32, -0.88, 48.47], [-10.18, -3.02, 48.65], [-9.47, 1.81, 48.65], [-9.15, -0.8, 47.09], [-7.67, 4.77, 47.1], [-9.64, 1.2, 46.71], [-9.6, -2.85, 46.7], [-10.12, 3.28, 46.31], [-11.6, -2.31, 46.29], [-7.89, 3.42, 44.67], [-11.76, 3.46, 44.65], [-9.03, -2.61, 44.66], [-9.88, 0.64, 44.66], [-11.58, -2.43, 43.16], [-10.02, 3.27, 43.1], [-9.62, -2.85, 42.68], [-9.62, 1.22, 42.68], [-7.66, 4.88, 42.2], [-9.22, -0.82, 42.25], [-11.35, -0.96, 40.68], [-7.5, -1.03, 40.67], [-10.22, -3.11, 40.68], [-9.34, 1.81, 40.68], [-9.22, -0.82, 39.1], [-7.66, 4.88, 39.15], [-9.62, 1.22, 38.68], [-9.62, -2.86, 38.67], [-10.02, 3.27, 38.25], [-11.58, -2.43, 38.19], [-7.89, 3.41, 36.67], [-11.74, 3.49, 36.67], [-9.01, -2.6, 36.67], [-9.9, 0.64, 36.67], [-11.57, -2.42, 35.11], [-10.0, 3.29, 35.1], [-9.59, -2.83, 34.69], [-9.63, 1.23, 34.7], [-7.65, 4.93, 34.12], [-9.18, -0.8, 34.27], [-11.34, -0.96, 32.73], [-7.5, -1.02, 32.64], [-10.15, -3.06, 32.65], [-9.39, 1.81, 32.73], [-9.29, -0.74, 31.15], [-7.59, 4.89, 30.79], [-9.69, 1.26, 30.76], [-9.69, -2.8, 30.65], [-9.89, 3.35, 30.42], [-11.63, -2.15, 30.35]], "largest_force_eV_per_A": 0.043}, "notes_on_the_results": {"warnings": ["The joined cell has rearranged, moving an atom of Mg in SrMg₂Sb₂ by 1.7 Å, and another search could end elsewhere."]}, "run_times": ["structure search with the learned potential PET-MAD and D3 (225 atoms): 447 s on 16 vCPUs (AMD EPYC).", "r²SCAN+rVV10 potentials and edges of a bulk crystal in our DFT code, 2 runs (5 to 20 atoms): 6 s each on 16 vCPUs (AMD EPYC).", "HSE06 band edges of a bulk crystal in our DFT code (5 atoms): 12 s on 16 vCPUs (AMD EPYC).", "HSE06 band edges of a bulk crystal in our DFT code (20 atoms): 22 s on 60 vCPUs (AMD EPYC).", "r²SCAN+rVV10 relaxation of a slab in our DFT code, 5 runs (75 to 225 atoms): 48 to 1,686 s each on 16 vCPUs (AMD EPYC).", "r²SCAN+rVV10 single point of a slab in our DFT code, 5 runs (75 to 225 atoms): 66 to 795 s each on 16 vCPUs (AMD EPYC)."]}